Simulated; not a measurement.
{"series": "Reactions of Ir(MeCp)(cod) in the gas: abstraction at C–H", "what_changes": "the other molecule", "about": "These values are gathered from the members' own records, and the series may have further members that aren't given here. A pair of members is compared in the methods that have both. The methods disagree on it if two put it in opposite orders, each by more than any stated margin, and it's otherwise too close to tell if one is within that margin. Signs are counted likewise. A percentage is null where the mean size is within the margin. Agreement between methods doesn't show that they're right.", "quantities": [{"quantity": "the reaction's enthalpy at 298 K, in kJ/mol", "methods_and_checks": ["Single points in def2-TZVPD in PySCF, on ωB97X-D3(BJ) structures (or in a few cases ωB97X-V's) that the learned potential OrbMol-v2 proposed, with harmonic thermal terms. Each is one reaction of free molecules in the gas, which was listed by rule, and the pair may react faster in another way. Against measurements on small molecules, ωB97M-V missed three of our five marks. Its reaction enthalpies are off by 7 kJ/mol on average (8%) in 27 cases with no transition metal, which passed, and by 20 (24%) in 14 with one, which missed. Its 16 rates of abstraction are off threefold on average, which passed. Its 12 other rates are off twentyfold, and their changes between like cases by 106%, which missed. The worst are its only two of transition metals: Ti(NMe2)4 with NH3 is ten million times too slow, for no known reason, and Fe(CO)4 with H2, which changes spin, 20,000 times too fast. Its 20 activation energies are off by 7 kJ/mol (42%), which missed. In that order CCSD(T), which lacks that Ti case, is off by 6%, 16%, elevenfold, eightfold and 21%. Four more cases have no calculated rate. Nearly all the rates are of silanes and germanes, and none is of Mo, W, Ru, Rh or Ir, nor of an exchange between centres, a silylation, an addition to an oxo or a transfer of O."], "members": [{"member": "Ir(MeCp)(cod) + CH3 → Ir(cyclo[C(CH2)CHCHCHCH])(cod) + CH4 (MeCp is methylcyclopentadienyl, C6H7) (cod is 1,5-cyclooctadiene, C8H12)", "ωB97M-V": -52.0, "PW6B95-D3(BJ)": -63.5, "PBE0-D3(BJ)": -57.6, "r²SCAN-D4": -60.8}, {"member": "Ir(MeCp)(cod) + CH3 → Ir(cyclo[CH2CH2CHCHCH2CHCHCH])(MeCp) + CH4 (MeCp is methylcyclopentadienyl, C6H7) (cod is 1,5-cyclooctadiene, C8H12)", "ωB97M-V": -54.4, "PW6B95-D3(BJ)": -64.1, "PBE0-D3(BJ)": -58.3, "r²SCAN-D4": -59.6}, {"member": "Ir(MeCp)(cod) + H → Ir(cyclo[C(CH2)CHCHCHCH])(cod) + H2 (MeCp is methylcyclopentadienyl, C6H7) (cod is 1,5-cyclooctadiene, C8H12)", "ωB97M-V": -44.4, "PW6B95-D3(BJ)": -55.3, "PBE0-D3(BJ)": -46.5, "r²SCAN-D4": -69.6}, {"member": "Ir(MeCp)(cod) + H → Ir(cyclo[CH2CH2CHCHCH2CHCHCH])(MeCp) + H2 (MeCp is methylcyclopentadienyl, C6H7) (cod is 1,5-cyclooctadiene, C8H12)", "ωB97M-V": -46.8, "PW6B95-D3(BJ)": -55.9, "PBE0-D3(BJ)": -47.2, "r²SCAN-D4": -68.5}, {"member": "Ir(MeCp)(cod) + OH → Ir(cyclo[C(CH2)CHCHCHCH])(cod) + H2O (MeCp is methylcyclopentadienyl, C6H7) (cod is 1,5-cyclooctadiene, C8H12)", "note": "Its own record has doubts.", "ωB97M-V": -102.9, "PW6B95-D3(BJ)": -110.7, "PBE0-D3(BJ)": -109.3, "r²SCAN-D4": -119.2}, {"member": "Ir(MeCp)(cod) + OH → Ir(cyclo[CH2CH2CHCHCH2CHCHCH])(MeCp) + H2O (MeCp is methylcyclopentadienyl, C6H7) (cod is 1,5-cyclooctadiene, C8H12)", "note": "Its own record has doubts.", "ωB97M-V": -105.3, "PW6B95-D3(BJ)": -111.3, "PBE0-D3(BJ)": -110.1, "r²SCAN-D4": -118.1}], "agreement": {"margin": 4.0, "all methods": {"on_each_member's_sign": {"agree": 6, "disagree": 0}, "on_each_pair's_order": {"agree": 8, "disagree": 4, "too_close_to_tell": 3}}, "PW6B95-D3(BJ) against ωB97M-V": {"on_each_member's_sign": {"agree": 6, "disagree": 0}, "on_each_pair's_order": {"agree": 12, "disagree": 0, "too_close_to_tell": 3}, "mean_difference": -9.17, "mean_absolute_difference_as_percent_of_the_mean_size": 13.6, "mean_absolute_difference_in_changes_between_members_as_percent_of_their_mean_size": 7.9}, "PBE0-D3(BJ) against ωB97M-V": {"on_each_member's_sign": {"agree": 6, "disagree": 0}, "on_each_pair's_order": {"agree": 12, "disagree": 0, "too_close_to_tell": 3}, "mean_difference": -3.87, "mean_absolute_difference_as_percent_of_the_mean_size": 5.7, "mean_absolute_difference_in_changes_between_members_as_percent_of_their_mean_size": 8.7}, "r²SCAN-D4 against ωB97M-V": {"on_each_member's_sign": {"agree": 6, "disagree": 0}, "on_each_pair's_order": {"agree": 8, "disagree": 4, "too_close_to_tell": 3}, "mean_difference": -15.0, "mean_absolute_difference_as_percent_of_the_mean_size": 22.2, "mean_absolute_difference_in_changes_between_members_as_percent_of_their_mean_size": 29.9}}}, {"quantity": "the enthalpy of the fastest path's highest saddle over the free reactants at 298 K, in kJ/mol", "methods_and_checks": ["Single points in def2-TZVPD in PySCF, on ωB97X-D3(BJ) structures (or in a few cases ωB97X-V's) that the learned potential OrbMol-v2 proposed, with harmonic thermal terms. Each is one reaction of free molecules in the gas, which was listed by rule, and the pair may react faster in another way. Against measurements on small molecules, ωB97M-V missed three of our five marks. Its reaction enthalpies are off by 7 kJ/mol on average (8%) in 27 cases with no transition metal, which passed, and by 20 (24%) in 14 with one, which missed. Its 16 rates of abstraction are off threefold on average, which passed. Its 12 other rates are off twentyfold, and their changes between like cases by 106%, which missed. The worst are its only two of transition metals: Ti(NMe2)4 with NH3 is ten million times too slow, for no known reason, and Fe(CO)4 with H2, which changes spin, 20,000 times too fast. Its 20 activation energies are off by 7 kJ/mol (42%), which missed. In that order CCSD(T), which lacks that Ti case, is off by 6%, 16%, elevenfold, eightfold and 21%. Four more cases have no calculated rate. Nearly all the rates are of silanes and germanes, and none is of Mo, W, Ru, Rh or Ir, nor of an exchange between centres, a silylation, an addition to an oxo or a transfer of O."], "members": [{"member": "Ir(MeCp)(cod) + CH3 → Ir(cyclo[C(CH2)CHCHCHCH])(cod) + CH4 (MeCp is methylcyclopentadienyl, C6H7) (cod is 1,5-cyclooctadiene, C8H12)", "ωB97M-V": 43.5, "PW6B95-D3(BJ)": 31.1, "PBE0-D3(BJ)": 27.7, "r²SCAN-D4": 26.5}, {"member": "Ir(MeCp)(cod) + CH3 → Ir(cyclo[CH2CH2CHCHCH2CHCHCH])(MeCp) + CH4 (MeCp is methylcyclopentadienyl, C6H7) (cod is 1,5-cyclooctadiene, C8H12)", "ωB97M-V": 36.9, "PW6B95-D3(BJ)": 24.7, "PBE0-D3(BJ)": 20.0, "r²SCAN-D4": 18.1}, {"member": "Ir(MeCp)(cod) + H → Ir(cyclo[C(CH2)CHCHCHCH])(cod) + H2 (MeCp is methylcyclopentadienyl, C6H7) (cod is 1,5-cyclooctadiene, C8H12)", "ωB97M-V": 30.5, "PW6B95-D3(BJ)": 17.7, "PBE0-D3(BJ)": 14.4, "r²SCAN-D4": -3.8}, {"member": "Ir(MeCp)(cod) + H → Ir(cyclo[CH2CH2CHCHCH2CHCHCH])(MeCp) + H2 (MeCp is methylcyclopentadienyl, C6H7) (cod is 1,5-cyclooctadiene, C8H12)", "ωB97M-V": 15.7, "PW6B95-D3(BJ)": 4.5, "PBE0-D3(BJ)": 0.7, "r²SCAN-D4": -17.0}, {"member": "Ir(MeCp)(cod) + OH → Ir(cyclo[C(CH2)CHCHCHCH])(cod) + H2O (MeCp is methylcyclopentadienyl, C6H7) (cod is 1,5-cyclooctadiene, C8H12)", "note": "Its own record has doubts.", "ωB97M-V": -15.1, "PW6B95-D3(BJ)": -27.1, "PBE0-D3(BJ)": -31.2, "r²SCAN-D4": -47.9}, {"member": "Ir(MeCp)(cod) + OH → Ir(cyclo[CH2CH2CHCHCH2CHCHCH])(MeCp) + H2O (MeCp is methylcyclopentadienyl, C6H7) (cod is 1,5-cyclooctadiene, C8H12)", "note": "Its own record has doubts.", "ωB97M-V": -21.8, "PW6B95-D3(BJ)": -31.4, "PBE0-D3(BJ)": -35.0, "r²SCAN-D4": -48.2}], "agreement": {"margin": 4.0, "all methods": {"on_each_member's_sign": {"agree": 4, "disagree": 1, "too_close_to_tell": 1}, "on_each_pair's_order": {"agree": 14, "disagree": 0, "too_close_to_tell": 1}}, "PW6B95-D3(BJ) against ωB97M-V": {"on_each_member's_sign": {"agree": 6, "disagree": 0}, "on_each_pair's_order": {"agree": 15, "disagree": 0}, "mean_difference": -11.7, "mean_absolute_difference_as_percent_of_the_mean_size": 42.9, "mean_absolute_difference_in_changes_between_members_as_percent_of_their_mean_size": 4.0}, "PBE0-D3(BJ) against ωB97M-V": {"on_each_member's_sign": {"agree": 5, "disagree": 0, "too_close_to_tell": 1}, "on_each_pair's_order": {"agree": 14, "disagree": 0, "too_close_to_tell": 1}, "mean_difference": -15.5, "mean_absolute_difference_as_percent_of_the_mean_size": 56.9, "mean_absolute_difference_in_changes_between_members_as_percent_of_their_mean_size": 4.4}, "r²SCAN-D4 against ωB97M-V": {"on_each_member's_sign": {"agree": 4, "disagree": 1, "too_close_to_tell": 1}, "on_each_pair's_order": {"agree": 14, "disagree": 0, "too_close_to_tell": 1}, "mean_difference": -27.0, "mean_absolute_difference_as_percent_of_the_mean_size": 99.1, "mean_absolute_difference_in_changes_between_members_as_percent_of_their_mean_size": 27.1}}}]}